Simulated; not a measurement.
{"formula": "Cu2MgSn3S8", "space_group": "R-3m", "property": "elastic stiffness", "method": {"name": "r²SCAN, from the stresses under strains of about 1% with the atoms relaxed, at 0 K", "program": "dft", "known_error": "In our tests of r²SCAN on semiconductors and insulators without moments, the bulk modulus was typically 6% from the measured one (167 crystals), and the shear modulus 4%, mostly too high (57)."}, "notes": ["The constants are the independent ones, in Voigt's notation, with x along a and y in the plane of a and b.", "The first three moduli are a polycrystal's, as Hill's means of Reuss's and Voigt's bounds, and they give the sound speeds and the Debye temperature. The hydrostatic bulk modulus is a single crystal's, in the limit of zero pressure. The minimum conductivity is Cahill's estimate of what vibrations alone would carry in the same solid fully disordered, at high temperature, and isn't the crystal's.", "An elastically stable crystal can still have unstable vibrations.", "The values leave out spin–orbit coupling.", "The remaining notes are on the crystal's structure and ground state.", "r²SCAN puts Cu's and Ag's filled d levels too high, so such a compound's gap is typically 0.6 to 1.1 eV too narrow, and can close."], "caution": "The crystal's structure or ground state is in some doubt; see the notes after the results.", "structure": {"cell": {"a": 7.408, "c": 17.951}, "sites": [["Cu", "6c", 0, 0, 0.388], ["Mg", "3a", 0, 0, 0], ["Sn", "9d", 0.5, 0, 0.5], ["S", "6c", 0, 0, 0.2509], ["S", "18h", 0.1606, 0.8394, 0.0849]], "relaxed_in": "r²SCAN", "starting_structure": "a guess, made by putting other elements into another crystal's structure, and relaxing or resizing it with learned potentials"}, "values": {"bulk_modulus_GPa": 72.1, "shear_modulus_GPa": 37.2, "young_modulus_GPa": 95.3, "poisson_ratio": 0.28, "elastically_stable": true, "elastic_constants_GPa": {"C11": 147, "C12": 54.1, "C13": 37.9, "C33": 107, "C44": 30.6, "C14": 11.4}, "density_g_per_cm3": 4.46, "hydrostatic_bulk_modulus_GPa": 70.8, "bulk_modulus_bounds_GPa": [70.8, 73.4], "shear_modulus_bounds_GPa": [34.9, 39.5], "universal_anisotropy_index": 0.7, "bulk_over_shear_modulus": 1.94, "young_moduli_along_x_y_z_GPa": [113, 113, 92.8], "linear_compressibilities_along_x_y_z_per_TPa": [3.71, 3.71, 6.71], "longitudinal_sound_speed_km_per_s": 5.22, "transverse_sound_speed_km_per_s": 2.89, "mean_sound_speed_km_per_s": 3.22, "debye_temperature_K": 351, "minimum_lattice_thermal_conductivity_W_per_m_K": 0.82}, "measured": ["Measured on Cu2MgSn3S8 (cubic, Fd-3m): density 4.49 g/cm³ (powder, calculated from lattice parameters, X-ray).", "Measured on Cu2MgSn3S8 (cubic, Fd-3m): density 4.49 g/cm³ (powder, calculated from X-ray cell)."], "ground_state": {"method": "r²SCAN", "program": "dft", "energy_above_hull_meV_per_atom": 0, "magnetic_order": "none"}, "notes_on_the_results": {"notes": ["The remaining notes are on the crystal's structure and ground state.", "The crystal's relaxation moved far from the starting structure."]}, "run_times": {"this_property": ["r²SCAN relaxation in a fixed cell for the elastic constants, 5 runs (14 atoms, 6×6×6 k-mesh): from 14 s (4 steps) to 34 s (5 steps) on 16 vCPUs (AMD EPYC), summing to 2.3 min.", "r²SCAN single point for the elastic constants (14 atoms, 6×6×6 k-mesh): 18 s on 4 vCPUs (AMD EPYC).", "Together these used 37 vCPU-minutes."]}}